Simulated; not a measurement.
{"formula": "LaSbF8", "space_group": "P2_1/m", "property": "Bader charges", "method": {"name": "r²SCAN, with Bader's analysis of the density", "program": "our DFT code", "known_error": "In our tests on over 100 crystals, our DFT code's and VASP's mean charges of an element differed by 0.01 e in the median, and by about 0.3 e at most, in perchlorates, where our DFT code's match a calculation with all the electrons."}, "notes": ["Sites are numbered by element in the order of the structure's list, and are given only where an element's atoms differ by 0.05 e or more.", "A Bader charge is not an oxidation state: in a salt it's usually smaller, and in an alloy it also counts how the atoms share the space.", "Our own script averages the atoms' charges, and gives any maximum of the density on a bond between two like atoms of a non-metal or metalloid to those atoms.", "The values leave out spin–orbit coupling.", "The remaining notes are on the crystal's structure and ground state.", "The gap of a halide in r²SCAN is typically 25 to 35% too narrow, by our tests."], "structure": {"cell": {"a": 6.434, "b": 6.782, "c": 7.307, "beta": 105.86}, "sites": [["La", "2e", 0.0855, 0.25, 0.415], ["Sb", "2e", 0.6945, 0.25, 0.8082], ["F", "2e", 0.4591, 0.25, 0.9086], ["F", "2e", 0.5089, 0.25, 0.5567], ["F", "2e", 0.8826, 0.25, 0.0611], ["F", "2e", 0.9497, 0.25, 0.7239], ["F", "4f", 0.1967, 0.5255, 0.6045], ["F", "4f", 0.2839, 0.0296, 0.2035]], "relaxed_in": "r²SCAN", "starting_structure": "a guess, made by putting other elements into another crystal's structure, and relaxing or resizing it with learned potentials"}, "values": {"mean_charges_e": {"La": 2.4, "Sb": 3.42, "F": -0.73}, "charges_of_unlike_sites_e": {"F1": -0.67, "F2": -0.72, "F3": -0.73, "F4": -0.73, "F5": -0.76, "F6": -0.72}, "mean_basin_volumes_Å3": {"La": 17.8, "Sb": 8.2, "F": 15.4}}, "ground_state": {"method": "r²SCAN", "program": "our DFT code", "energy_above_hull_meV_per_atom": 0, "magnetic_order": "none"}, "notes_on_the_results": {"notes": ["The basins leave out 3% of the cell, where the density is under 0.001 electrons per bohr³."]}, "run_times": {"this_property": ["Our DFT code, r²SCAN single point with Bader charges (20 atoms, 120 k-points): 10 s on 16 vCPUs (AMD EPYC)."]}}